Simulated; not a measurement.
{"material": "amorphous Si₈₀Sr₁₄Ti₆ oxide", "family": "silicate, aluminate and oxynitride glasses", "design": {"Al": 0, "Mg": 0, "Sr": 14, "La": 0, "Y": 0, "Sc": 0, "Ta": 0, "Ti": 6, "nitrogen": 0}, "nominal_atomic_percent": {"Si": 27.97, "Sr": 4.89, "Ti": 2.1, "O": 65.03}, "method": "One small cell of this glass, which a learned potential quenched from the melt. r²SCAN in the DFT code relaxed the atoms without spin, in a cell whose volume the potential had set, and HSE06 was run on the result. A gap lies between a cell's highest filled and lowest empty levels at Γ, so tail and defect states count. The formation energy is from the elements' crystals and O₂ and N₂ molecules, with no correction. The quench is many orders of magnitude faster than any real melt's, and the glass has no hydrogen or pores, so a deposited film may be denser or lighter. This composition may crystallise or unmix when it is really melted.", "check_against_measurements": "None of these values has been checked against measurements.", "atoms_in_the_cell": {"O": 52, "Si": 23, "Sr": 4, "Ti": 1}, "shows_crystalline_order": false, "formation_energy_ev_per_atom": -2.977, "r2scan_gap_ev": 4.166, "hse06_gap_ev": 5.551, "relaxation": {"converged": true, "steps": 10, "energy_change_ev": -0.174, "largest_force_left_ev_per_angstrom": 0.043}, "structure_from_the_learned_potential": {"cubic_cell_side_angstrom": 10.693, "positions_angstrom": {"O": [[7.95, 2.906, 4.913], [8.665, 0.409, 8.613], [4.647, 1.786, 6.701], [10.236, 4.229, 2.718], [2.889, 1.599, 4.908], [8.685, 5.094, 6.195], [8.11, 9.597, 1.618], [8.729, 4.277, 0.673], [7.871, 0.786, 3.399], [4.494, 3.419, 8.71], [4.572, 10.325, 4.67], [8.912, 7.757, 8.548], [5.974, 10.637, 0.371], [9.475, 6.581, 1.845], [3.318, 4.536, 0.132], [4.14, 5.94, 3.846], [6.708, 8.111, 0.011], [5.644, 1.921, 4.322], [3.988, 0.203, 2.15], [6.027, 4.238, 0.038], [0.677, 5.081, 0.502], [3.355, 8.497, 3.266], [2.552, 6.498, 1.827], [1.757, 9.049, 6.15], [10.323, 7.347, 5.946], [10.216, 10.631, 2.518], [5.617, 6.617, 8.461], [0.85, 2.013, 1.861], [5.727, 9.001, 2.437], [3.573, 10.539, 10.222], [6.538, 3.607, 7.039], [0.718, 2.818, 4.422], [5.101, 7.076, 5.921], [7.79, 2.701, 9.565], [1.069, 10.505, 0.394], [0.582, 1.026, 6.468], [1.886, 6.956, 7.252], [2.158, 4.065, 2.497], [10.264, 2.554, 8.633], [1.694, 3.038, 6.969], [8.787, 9.08, 4.207], [7.243, 0.549, 6.01], [9.616, 1.328, 0.247], [4.262, 4.467, 6.136], [1.748, 9.169, 8.895], [6.471, 5.104, 4.825], [6.609, 8.725, 7.599], [1.751, 6.844, 4.435], [4.475, 2.163, 0.358], [7.898, 5.45, 9.271], [1.76, 1.127, 8.902], [3.991, 8.687, 7.672]], "Si": [[8.743, 10.141, 3.023], [5.317, 7.763, 7.376], [4.428, 9.679, 3.163], [1.526, 2.105, 5.586], [2.012, 10.492, 9.799], [4.445, 1.204, 5.136], [7.58, 4.193, 10.23], [2.401, 8.509, 7.578], [0.812, 3.245, 2.884], [2.19, 5.045, 1.188], [9.917, 5.151, 1.379], [6.639, 9.286, 1.099], [2.959, 6.94, 3.332], [7.471, 4.171, 5.793], [0.055, 0.751, 1.249], [9.081, 1.685, 9.455], [4.931, 3.376, 7.157], [0.849, 1.923, 7.857], [4.483, 0.591, 0.655], [7.215, 1.465, 4.71], [4.969, 5.629, 5.195], [4.572, 3.628, 10.332], [1.19, 7.512, 5.791]], "Sr": [[6.281, 0.412, 8.247], [8.828, 6.668, 4.135], [10.118, 5.724, 7.949], [9.035, 9.555, 6.678]], "Ti": [[7.314, 7.303, 9.122]]}}, "structure_relaxed_by_dft": {"cubic_cell_side_angstrom": 10.693, "positions_angstrom": {"O": [[7.969, 2.931, 4.884], [8.627, 0.38, 8.595], [4.626, 1.806, 6.715], [10.268, 4.243, 2.723], [2.889, 1.601, 4.894], [8.737, 5.086, 6.187], [8.105, 9.619, 1.579], [8.822, 4.189, 0.634], [7.796, 0.791, 3.378], [4.54, 3.428, 8.732], [4.596, 10.369, 4.67], [8.85, 7.762, 8.496], [5.934, 10.637, 0.364], [9.439, 6.543, 1.782], [3.382, 4.561, 0.168], [4.162, 5.923, 3.87], [6.671, 8.13, 10.684], [5.617, 2.007, 4.324], [3.967, 0.198, 2.154], [6.077, 4.232, 0.068], [0.732, 5.075, 0.535], [3.388, 8.496, 3.314], [2.58, 6.486, 1.866], [1.884, 9.023, 6.153], [10.345, 7.427, 5.913], [10.162, 10.687, 2.537], [5.689, 6.517, 8.403], [0.851, 2.012, 1.815], [5.749, 9.04, 2.456], [3.518, 10.563, 10.235], [6.568, 3.585, 7.02], [0.695, 2.776, 4.41], [5.025, 7.126, 5.927], [7.774, 2.685, 9.536], [1.025, 10.47, 0.412], [0.58, 0.998, 6.445], [1.842, 6.948, 7.286], [2.184, 4.029, 2.508], [10.214, 2.53, 8.563], [1.671, 3.02, 6.956], [8.735, 9.099, 4.175], [7.19, 0.593, 5.987], [9.618, 1.327, 0.2], [4.289, 4.502, 6.187], [1.705, 9.182, 8.883], [6.497, 5.166, 4.894], [6.583, 8.707, 7.62], [1.775, 6.839, 4.452], [4.477, 2.164, 0.351], [7.955, 5.44, 9.307], [1.695, 1.117, 8.906], [4.0, 8.603, 7.826]], "Si": [[8.685, 10.163, 3.004], [5.323, 7.718, 7.414], [4.445, 9.697, 3.179], [1.515, 2.083, 5.576], [1.961, 10.49, 9.81], [4.453, 1.246, 5.136], [7.629, 4.167, 10.237], [2.419, 8.475, 7.618], [0.816, 3.226, 2.87], [2.23, 5.032, 1.222], [9.943, 5.128, 1.368], [6.628, 9.3, 1.084], [2.995, 6.936, 3.365], [7.511, 4.182, 5.8], [0.017, 0.754, 1.239], [9.053, 1.66, 9.412], [4.967, 3.391, 7.172], [0.811, 1.906, 7.829], [4.459, 0.587, 0.659], [7.187, 1.515, 4.689], [4.985, 5.656, 5.234], [4.622, 3.637, 10.356], [1.214, 7.541, 5.798]], "Sr": [[6.264, 0.388, 8.225], [8.884, 6.675, 4.071], [10.104, 5.795, 7.947], [8.938, 9.529, 6.637]], "Ti": [[7.323, 7.265, 9.153]]}}, "run_times": ["a learned potential's quench at 7 K/ps in LAMMPS, 4 melts to a run, 4 runs (400 to 401 atoms): 2,776 to 3,240 s each on 4 vCPUs (Intel Xeon).", "a learned potential's quench of 6 small cells in LAMMPS (80 atoms): 281 s on 4 vCPUs (AMD EPYC).", "r²SCAN relaxation, 6 runs (80 atoms): 26 to 94 s each on 16 vCPUs (AMD EPYC, Intel Xeon).", "r²SCAN single point, 6 runs (80 atoms): 6 to 11 s each on 16 vCPUs (AMD EPYC, Intel Xeon).", "HSE06 single point, 6 runs (80 atoms): 13 to 33 s each on 16 vCPUs (AMD EPYC, Intel Xeon)."]}